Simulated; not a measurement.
{"formula": "NiTi4Te8", "space_group": "C2/m", "property": "orbital make-up of the electronic states", "method": {"name": "r²SCAN+rVV10, with Löwdin's projections of the states", "program": "our DFT code", "known_error": "In our tests on 61 crystals, our DFT code and VASP agreed within 0.05 eV on a centre and 1 point on a share nine times in ten, but another choice of orbitals often changes a share by 10 to 60% of itself, and typically moves a centre by 0.1 eV, or by 0.3 for an early metal's d and 0.7 for a metal's p."}, "notes": ["Our DFT code projects the states on free atoms' orbitals, made orthogonal by Löwdin's method, and our own script averages over energy, so counts and shares are approximate.", "A shell's centre is the mean energy of the middle 80% of its filled states, over all its element's atoms, and its marks are the means around their 10% and 90% points. Its count includes its share of the bonds, so a formally empty shell has one too.", "Energies are from the Fermi level, and states are counted down to −12 eV, or −17 for Ti 3d, Te 5s and Te 5p. A shell may have gaps between its marks, so its centre is a mean and needn't be a level. Weight in a distant band can pull a mark far out, and the centre too.", "Densities of states are of both spins, and are converged to about 5%, except beside narrow peaks and in dips. Those at the Fermi level are averaged over about 0.1 eV, so beside a steep edge they take in its tail.", "The rest of the states lies in shells that aren't named, such as most elements' outer s, or in no orbital, as between the atoms. Most metals' empty p shells aren't projected on, so their neighbours' counts and shares take in part of that weight.", "These states are calculated without spin–orbit coupling, which would split Te 5p."], "caution": "The crystal's structure or ground state is in some doubt; see the notes after the results.", "values": {"filled_shells": {"Ni 3d": {"electrons_per_atom": 8.9, "centre_eV": -1.88, "lower_mark_eV": -3.6, "upper_mark_eV": -0.7}, "Ti 3d": {"electrons_per_atom": 2.9, "centre_eV": -2.35, "lower_mark_eV": -5.9, "upper_mark_eV": -0.4}, "Te 5s": {"electrons_per_atom": 1.8, "centre_eV": -11.62, "lower_mark_eV": -12.5, "upper_mark_eV": -8.8}, "Te 5p": {"electrons_per_atom": 4.4, "centre_eV": -3.31, "lower_mark_eV": -5.3, "upper_mark_eV": -1.4}}, "states_at_the_fermi_level_per_eV_per_atom": 0.41, "mean_states_per_eV_per_atom_in_ranges_from_the_fermi_level": {"−1.5 to 0 eV": 0.56, "−0.3 to 0 eV": 0.47, "0 to 0.3 eV": 0.57, "0 to 1.5 eV": 1.11}, "shares_at_the_fermi_level_percent": {"Ti 3d": 58, "Te 5p": 24, "Ni 3d": 12, "Te 5s": 1, "the rest": 4}, "states_at_the_fermi_level_per_eV_per_atom_of_its_element": {"Ni 3d": 0.67, "Ti 3d": 0.79, "Te 5s": 0.009, "Te 5p": 0.17}}, "structure": {"cell": {"a": 12.637, "b": 7.642, "c": 9.102, "beta": 133.65}, "sites": [["Ni", "2a", 0, 0, 0], ["Ti", "4h", 0, 0.2621, 0.5], ["Ti", "4i", 0.2528, 0, 0.0071], ["Te", "4i", 0.0451, 0, 0.3341], ["Te", "4i", 0.4483, 0, 0.6681], ["Te", "8j", 0.2011, 0.2516, 0.1687]], "relaxed_in": "r²SCAN+rVV10", "starting_structure": "a guess, made by putting other elements into another crystal's structure, and relaxing or resizing it with learned potentials"}, "ground_state": {"method": "r²SCAN+rVV10", "program": "our DFT code", "energy_above_hull_meV_per_atom": 37, "magnetic_order": "antiferromagnetic", "kind_of_order_is_decided_in_this_method": false}, "notes_on_the_results": {"notes": ["Within 1.5 eV of the Fermi level the density of states, per eV and atom and averaged over about 0.1 eV, is highest (1.75) at +1.05 eV. Within 1.5 eV of the Fermi level it is lowest (0.39) at −0.60 eV.", "The remaining notes are on the crystal's structure and ground state.", "The magnetic order is undecided, since the lowest states are too close to rank with confidence. DFT often gives a metal weak moments that the real one lacks, so this one's may not be real."]}, "run_times": {"this_property": ["Our DFT code, r²SCAN+rVV10 single point with density of states (26 atoms, 108 k-points, 500-point k-mesh for the density of states, spin-polarised): 16 min on 16 vCPUs (Intel Xeon)."]}}